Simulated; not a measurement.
{"formula": "Rb5Au4", "space_group": "P2_1/c", "property": "Bader charges", "method": {"name": "r²SCAN, with Bader's analysis of the density", "program": "our DFT code", "known_error": "In our tests on over 100 crystals, our DFT code's and VASP's mean charges of an element differed by 0.01 e in the median, and by about 0.3 e at most, in perchlorates, where our DFT code's match a calculation with all the electrons."}, "notes": ["A Bader charge is not an oxidation state: in a salt it's usually smaller, and in an alloy it also counts how the atoms share the space.", "Our own script averages the atoms' charges, and gives any maximum of the density on a bond between two like atoms of a non-metal or metalloid to those atoms.", "Electrons between the atoms, as in an electride, count as an atom's unless the density has a maximum there.", "The values leave out spin–orbit coupling."], "values": {"mean_charges_e": {"Rb": 0.73, "Au": -0.92}, "mean_basin_volumes_Å3": {"Rb": 31.4, "Au": 47.7}}, "structure": {"cell": {"a": 9.093, "b": 9.076, "c": 8.807, "beta": 106.63}, "sites": [["Rb", "2a", 0, 0, 0], ["Rb", "4e", 0.2573, 0.1771, 0.7481], ["Rb", "4e", 0.3039, 0.6803, 0.9207], ["Au", "4e", 0.0063, 0.6141, 0.114], ["Au", "4e", 0.4212, 0.0267, 0.1173]], "relaxed_in": "r²SCAN", "starting_structure": "a guess, made by putting other elements into another crystal's structure, and relaxing or resizing it with learned potentials"}, "ground_state": {"method": "r²SCAN", "program": "our DFT code", "energy_above_hull_meV_per_atom": 0, "magnetic_order": "none"}, "run_times": {"this_property": ["Our DFT code, r²SCAN single point with Bader charges (18 atoms, 150 k-points): 46 s on 16 vCPUs (Intel Xeon)."]}}